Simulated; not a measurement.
{"series": "Ta clusters on bare rutile TiO₂(110)", "what_changes": "the number of atoms", "about": "These values are gathered from the members' own records, and the series may have further members that aren't given here. A pair of members is compared in the methods that have both. The methods disagree on it if two put it in opposite orders, each by more than any stated margin, and it's otherwise too close to tell if one is within that margin. Signs are counted likewise. A percentage is null where the mean size is within the margin. Agreement between methods doesn't show that they're right.", "quantities": [{"quantity": "binding of the last atom, against a lone adatom, in eV", "methods_and_checks": ["Slab DFT in our DFT code, on the lowest flat and heaped clusters that a search with learned potentials and DFT found. Each semilocal method relaxed those, and any hybrid's or VASP's values are single points. A positive binding is a gain. One that breaks or much stretches a bond of the slab counts as reacted, and is used only where no other was found, or where most clusters react. A cluster is heaped if an atom sits on top of others, or stands over 1.2 Å above one and clearly further from the slab, so an upright one counts. Any other is called flat, and can be tilted, puckered or even three-dimensional. Either may be a saddle. This method missed our own marks against measurements. In r²SCAN+rVV10, dimers' binding on metals had a median error of 47% (0.09 eV; always guessing the measured median gives 34%), too strong in 6 of 14, with the right sign in 10 of 11 changes over 0.1 eV. Lone atoms' binding, nearly all on metals, had a median error of 26% (0.53 eV; always guessing the measured median gives 15%), too strong in 21 of 26, with the right sign in 48 of 62 changes over 0.1 eV. Whether the flat cluster of six is the lower gave the observed wetting in 50 of 59 pairs, and wrongly said 'wets' in 9 and 'does not wet' in 0, while guessing that metals alone are wetted gets 50. No nitride, silica or passivated face was among these. The search can miss a form's lowest cluster, and the slab, its mesh or a sheet's cell can be too small. A search of twice the effort from another seed, on 25 random pairs whose surface mostly stays intact, ended over 0.1 eV lower for 8 of 129 structures and as much higher for 1 (by at most 1.2 eV, or 11% of that one's binding against free atoms). It found 6 forms that the first hadn't, and missed 3. With a denser mesh (and a metal one layer thicker) or a wider sheet, the binding per atom of 12 clusters of four against free atoms moved by at most 0.09 eV (2%). Heaped less flat moved by at most 0.11 eV (10% of its mean size), but for one case whose new search missed the lowest heap, by 2.0 eV."], "members": [{"member": "2 atoms", "note": "A reacted structure lies 2.0 eV lower in r²SCAN+rVV10. Its own record lists doubts.", "r²SCAN+rVV10": 1.75, "HSE06+D3(BJ)": 1.74}, {"member": "3 atoms", "note": "A reacted structure lies 1.7 eV lower in r²SCAN+rVV10. Its own record lists doubts.", "r²SCAN+rVV10": 0.47}, {"member": "4 atoms", "note": "A reacted structure lies 1.1 eV lower in r²SCAN+rVV10. Its own record lists doubts.", "r²SCAN+rVV10": 2.69}, {"member": "5 atoms", "note": "A reacted structure lies 1.0 eV lower in r²SCAN+rVV10. Its own record lists doubts.", "r²SCAN+rVV10": 1.53}, {"member": "6 atoms", "note": "A reacted structure lies 0.5 eV lower in r²SCAN+rVV10. Its own record lists doubts.", "r²SCAN+rVV10": 0.84}]}, {"quantity": "energy per atom over the bulk metal, in eV", "methods_and_checks": ["Slab DFT in our DFT code, on the lowest flat and heaped clusters that a search with learned potentials and DFT found. Each semilocal method relaxed those, and any hybrid's or VASP's values are single points. A positive binding is a gain. One that breaks or much stretches a bond of the slab counts as reacted, and is used only where no other was found, or where most clusters react. A cluster is heaped if an atom sits on top of others, or stands over 1.2 Å above one and clearly further from the slab, so an upright one counts. Any other is called flat, and can be tilted, puckered or even three-dimensional. Either may be a saddle. This method missed our own marks against measurements. In r²SCAN+rVV10, dimers' binding on metals had a median error of 47% (0.09 eV; always guessing the measured median gives 34%), too strong in 6 of 14, with the right sign in 10 of 11 changes over 0.1 eV. Lone atoms' binding, nearly all on metals, had a median error of 26% (0.53 eV; always guessing the measured median gives 15%), too strong in 21 of 26, with the right sign in 48 of 62 changes over 0.1 eV. Whether the flat cluster of six is the lower gave the observed wetting in 50 of 59 pairs, and wrongly said 'wets' in 9 and 'does not wet' in 0, while guessing that metals alone are wetted gets 50. No nitride, silica or passivated face was among these. The search can miss a form's lowest cluster, and the slab, its mesh or a sheet's cell can be too small. A search of twice the effort from another seed, on 25 random pairs whose surface mostly stays intact, ended over 0.1 eV lower for 8 of 129 structures and as much higher for 1 (by at most 1.2 eV, or 11% of that one's binding against free atoms). It found 6 forms that the first hadn't, and missed 3. With a denser mesh (and a metal one layer thicker) or a wider sheet, the binding per atom of 12 clusters of four against free atoms moved by at most 0.09 eV (2%). Heaped less flat moved by at most 0.11 eV (10% of its mean size), but for one case whose new search missed the lowest heap, by 2.0 eV."], "members": [{"member": "2 atoms", "note": "A reacted structure lies 2.0 eV lower in r²SCAN+rVV10. Its own record lists doubts.", "r²SCAN+rVV10": 1.92, "PBEsol": 1.85, "rev-vdW-DF2": 1.77}, {"member": "3 atoms", "note": "A reacted structure lies 1.7 eV lower in r²SCAN+rVV10. Its own record lists doubts.", "r²SCAN+rVV10": 2.06, "PBEsol": 2.0, "rev-vdW-DF2": 1.94}, {"member": "4 atoms", "note": "A reacted structure lies 1.1 eV lower in r²SCAN+rVV10. Its own record lists doubts.", "r²SCAN+rVV10": 1.57, "PBEsol": 1.54, "rev-vdW-DF2": 1.5}, {"member": "5 atoms", "note": "A reacted structure lies 1.0 eV lower in r²SCAN+rVV10. Its own record lists doubts.", "r²SCAN+rVV10": 1.51, "PBEsol": 1.48, "rev-vdW-DF2": 1.42}, {"member": "6 atoms", "note": "A reacted structure lies 0.5 eV lower in r²SCAN+rVV10. Its own record lists doubts.", "r²SCAN+rVV10": 1.59, "PBEsol": 1.52, "rev-vdW-DF2": 1.48}], "agreement": {"margin": 0.04, "all methods": {"on_each_member's_sign": {"agree": 5, "disagree": 0}, "on_each_pair's_order": {"agree": 8, "disagree": 0, "too_close_to_tell": 2}}, "PBEsol against r²SCAN+rVV10": {"on_each_member's_sign": {"agree": 5, "disagree": 0}, "on_each_pair's_order": {"agree": 8, "disagree": 0, "too_close_to_tell": 2}, "mean_difference": -0.052, "mean_absolute_difference_as_percent_of_the_mean_size": 3.0, "mean_absolute_difference_in_changes_between_members_as_percent_of_their_mean_size": 8.3}, "rev-vdW-DF2 against r²SCAN+rVV10": {"on_each_member's_sign": {"agree": 5, "disagree": 0}, "on_each_pair's_order": {"agree": 9, "disagree": 0, "too_close_to_tell": 1}, "mean_difference": -0.108, "mean_absolute_difference_as_percent_of_the_mean_size": 6.2, "mean_absolute_difference_in_changes_between_members_as_percent_of_their_mean_size": 13.1}}}, {"quantity": "heaped less flat, for the whole cluster (positive if flat is lower), in eV", "methods_and_checks": ["Slab DFT in our DFT code, on the lowest flat and heaped clusters that a search with learned potentials and DFT found. Each semilocal method relaxed those, and any hybrid's or VASP's values are single points. A positive binding is a gain. One that breaks or much stretches a bond of the slab counts as reacted, and is used only where no other was found, or where most clusters react. A cluster is heaped if an atom sits on top of others, or stands over 1.2 Å above one and clearly further from the slab, so an upright one counts. Any other is called flat, and can be tilted, puckered or even three-dimensional. Either may be a saddle. This method missed our own marks against measurements. In r²SCAN+rVV10, dimers' binding on metals had a median error of 47% (0.09 eV; always guessing the measured median gives 34%), too strong in 6 of 14, with the right sign in 10 of 11 changes over 0.1 eV. Lone atoms' binding, nearly all on metals, had a median error of 26% (0.53 eV; always guessing the measured median gives 15%), too strong in 21 of 26, with the right sign in 48 of 62 changes over 0.1 eV. Whether the flat cluster of six is the lower gave the observed wetting in 50 of 59 pairs, and wrongly said 'wets' in 9 and 'does not wet' in 0, while guessing that metals alone are wetted gets 50. No nitride, silica or passivated face was among these. The search can miss a form's lowest cluster, and the slab, its mesh or a sheet's cell can be too small. A search of twice the effort from another seed, on 25 random pairs whose surface mostly stays intact, ended over 0.1 eV lower for 8 of 129 structures and as much higher for 1 (by at most 1.2 eV, or 11% of that one's binding against free atoms). It found 6 forms that the first hadn't, and missed 3. With a denser mesh (and a metal one layer thicker) or a wider sheet, the binding per atom of 12 clusters of four against free atoms moved by at most 0.09 eV (2%). Heaped less flat moved by at most 0.11 eV (10% of its mean size), but for one case whose new search missed the lowest heap, by 2.0 eV."], "members": [{"member": "3 atoms", "note": "A reacted structure lies 1.7 eV lower in r²SCAN+rVV10. Its own record lists doubts.", "r²SCAN+rVV10": 1.48, "PBEsol": 1.31}, {"member": "4 atoms", "note": "A reacted structure lies 1.1 eV lower in r²SCAN+rVV10. Its own record lists doubts.", "r²SCAN+rVV10": 2.33, "PBEsol": 2.37, "rev-vdW-DF2": 2.01, "HSE06+D3(BJ)": 2.28}, {"member": "5 atoms", "note": "A reacted structure lies 1.0 eV lower in r²SCAN+rVV10. Its own record lists doubts.", "r²SCAN+rVV10": -1.58, "PBEsol": -1.48, "rev-vdW-DF2": -1.55}, {"member": "6 atoms", "note": "A reacted structure lies 0.5 eV lower in r²SCAN+rVV10. Its own record lists doubts.", "r²SCAN+rVV10": -1.98, "HSE06+D3(BJ)": -2.22}], "agreement": {"margin": 0.05, "all methods": {"on_each_member's_sign": {"agree": 4, "disagree": 0}, "on_each_pair's_order": {"agree": 4, "disagree": 0}}, "PBEsol against r²SCAN+rVV10": {"on_each_member's_sign": {"agree": 3, "disagree": 0}, "on_each_pair's_order": {"agree": 3, "disagree": 0}, "mean_difference": -0.01, "mean_absolute_difference_as_percent_of_the_mean_size": 5.8, "mean_absolute_difference_in_changes_between_members_as_percent_of_their_mean_size": 6.9}, "rev-vdW-DF2 against r²SCAN+rVV10": {"on_each_member's_sign": {"agree": 2, "disagree": 0}, "on_each_pair's_order": {"agree": 1, "disagree": 0}, "mean_difference": -0.145, "mean_absolute_difference_as_percent_of_the_mean_size": 9.0, "mean_absolute_difference_in_changes_between_members_as_percent_of_their_mean_size": 9.0}, "HSE06+D3(BJ) against r²SCAN+rVV10": {"on_each_member's_sign": {"agree": 2, "disagree": 0}, "on_each_pair's_order": {"agree": 1, "disagree": 0}, "mean_difference": -0.145, "mean_absolute_difference_as_percent_of_the_mean_size": 6.7, "mean_absolute_difference_in_changes_between_members_as_percent_of_their_mean_size": 4.4}}}]}